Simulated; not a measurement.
{"formula": "Rb2LiGdF6", "space_group": "Fm-3m", "property": "magnetic ground state among collinear orders", "method": {"name": "r²SCAN", "program": "dft", "known_error": "On compounds whose moments are Gd's in our tests, it told rightly whether a magnet has a net moment or is an antiferromagnet in 74 of 88, and gave a net moment to 14 of the 68 antiferromagnets. Its competing phases and elements may have used any of our builds. Put on one zero, their energies agreed within 0.13 meV per atom in nine of ten, but about one magnetic run in fifty ended in another state."}, "notes": ["The moments are spins alone, and a site's is that within a sphere whose radius is about 0.4 of its atom's shortest bond.", "The gap of a halide in r²SCAN is typically 25 to 35% too narrow, by our tests."], "caution": "Some of these results are doubtful; see the notes after them.", "structure": {"cell": {"a": 8.593}, "sites": [["Rb", "8c", 0.25, 0.25, 0.25], ["Li", "4a", 0, 0, 0], ["Gd", "4b", 0.5, 0.5, 0.5], ["F", "24e", 0.243, 0, 0]], "relaxed_in": "r²SCAN", "starting_structure": "a guess, made by putting other elements into another crystal's structure, and relaxing or resizing it with learned potentials"}, "values": {"magnetic_order": "ferromagnetic", "kind_of_order_is_decided_in_this_method": false, "net_moment_μB_per_formula_unit": 7.0, "magnetisation_T": 0.51, "site_moments_μB": {"Gd": 6.83}}, "ground_state": {"method": "r²SCAN", "program": "dft", "energy_above_hull_meV_per_atom": 47}, "notes_on_the_results": {"notes": ["The lowest orders that were compared lie within 1 meV per magnetic atom of each other, so in this method the crystal would order only below about 10 K, if at all, unless other pairs of spins couple more strongly.", "The magnetic order is undecided, since the lowest states are too close to rank with confidence. One of them has opposed spins and no net moment, and the values are for another.", "This is the lowest state found from three collinear starts. With the full k-points, and relaxed only where that promised a gain, the best other state, in which the share of Gd–Gd pairs that are opposed is half at 6.08 Å, lies within 0.1 meV per Gd of it."]}}